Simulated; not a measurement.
{"material": "Pnma NiGe(001) on Fm-3m CaO(100)", "family": "metals on semiconductors and insulators", "design": {"substrate": "CaO", "film": "NiGe", "fit": 1}, "method": "One abrupt interface between two stoichiometric slabs in vacuum, at 0 K, with the film strained to the substrate. Indices are on the axes of each space group's standard setting. Each crystal was relaxed beforehand in r²SCAN+rVV10 in VASP. The learned potential PET-MAD ranked its faces and endings, and with D3 chose the arrangement, and but for magnetic metals and some other magnets set the film's thinning and inner displacements and each slab's far face, which DFT holds as they are. r²SCAN+rVV10 in our DFT code (PAW, 480 eV, dipole correction) relaxed up to 6 Å on each side of the interface, and the same atoms of each slab alone, for up to three pairs of endings. The values are those of the pair with the highest work of separation less the cost of its two cuts, which is the potential's less what the bare slabs gain in DFT. Band edges are those of the unstrained bulk crystals in HSE06, plus any spin–orbit shift from r²SCAN in VASP, lined up by the atoms' potentials in each slab's middle, and followed to the interface along any field there.", "check_against_measurements": {"summary": "The barriers were compared with published measurements on 249 pairs, whatever face was measured and with a pair's two barriers related by its measured gap, and were 0.45 eV off for electrons and 0.53 for holes (root mean square), with the largest misses on wide gaps. Their differences between two substrates under one metal beat predicting none, though for electrons only narrowly without the gaps of over 5 eV, but those between two metals on one substrate didn't: they were 0.44 eV off against 0.38, though 70% of those measured at 0.2 eV or more had the right sign. The works were compared with those of 62 pairs, mostly from liquid drops on ceramics or glass and then raised by 28% (the median by which the solid metals' calculated surface energies exceed their liquids' measured surface tensions), and were 0.76 J/m² too high on average, most of all on nitrides, SiC and diamond, and their differences were worse than predicting none (1.04 against 0.54 J/m²). The dipole is unchecked. Where two metals' barriers were calculated to differ by 0.65 eV or more, the measured difference was typically a third of that, so a ranking of metals is the calculation's, and may not hold in real contacts. The 25 electron barriers that were calculated at 0.6 eV or less, with 1.5 eV or more for holes, were 0.5 eV too low on average. About a fifth of the library was added after this comparison: most of its magnets, ordered alloys and semimetals, every crystal of over 24 atoms, and those with Pr, Nd or a noble gas. Eleven electron barriers with those metals, seven of them Cr's, were then 0.77 eV off, or 0.43 without Cr on BN, which was 2.2 eV too low. Three more were stopped unfinished.", "properties": {"electron barrier": {"bar": "missed, with an error in a change of substrate of 0.63 eV, against a bar of 0.40 and 1.31 for predicting no change", "least_change_taken_as_resolved": "0.65 eV"}, "hole barrier": {"bar": "missed, with an error in a change of substrate of 0.80 eV, against a bar of 0.40 and 1.71 for predicting no change", "least_change_taken_as_resolved": "0.8 eV"}}, "failed": {"a barrier's change between two metals on one substrate": "an error of 0.44 eV, against a bar of 0.40 and 0.38 for predicting no change", "work of separation": "an error in a change of 1.04 J/m², against a bar of 0.45 and 0.54 for predicting no change"}}, "known_limit": "Against measurements of liquid metals on crystals with a gap, this method's works of separation did worse than predicting no change. They are those of ideal, clean faces, and can be many times the measured ones, above all on diamond, SiC and nitrides. Our DFT code often warns that a k-mesh, which is shifted off Γ, lacks the crystal's symmetry. For 107 bulk crystals with that warning, the HSE06 gaps were within 0.1 eV of VASP's. Its effect on the slabs is untested.", "warnings": ["Nothing tests how far the two crystals would react in time, or whether this interface could be grown. Other faces, endings or oxygen contents can give very different values."], "substrate": {"formula": "CaO", "space_group": "Fm-3m", "lattice_lengths_A": [4.793, 4.793, 4.793], "face": "(100)", "cells_in_the_ending": 1, "outer_planes_before_relaxing": "CaO, CaO at 2.4 Å", "on_the_relaxed_bare_face": "each element's outermost atom lies at a depth of 0.0 Å for Ca and 0.0 Å for O", "hse06_gap_eV": 5.31, "r2scan_rvv10_gap_without_spin_orbit_coupling_eV": 4.16, "spin_orbit_coupling_included": false, "bare_ionisation_energy_eV": 5.2, "bare_electron_affinity_eV": -0.12}, "film": {"formula": "NiGe", "space_group": "Pnma", "lattice_lengths_A": [5.315, 3.426, 5.777], "face": "(001)", "cells_in_the_ending": 1, "outer_planes_before_relaxing": "Ge, Ni at 0.6 Å, Ni at 1.3 Å, Ge at 1.9 Å", "on_the_relaxed_bare_face": "each element's outermost atom lies at a depth of 0.0 Å for Ge and 0.8 Å for Ni", "note": "The lattice lengths are the unstrained crystal's, and the bare levels the strained film's.", "bare_work_function_eV": 4.69}, "fit": "2 cells of NiGe(001) on 3 of CaO(100), with [010] along [011], in 34.5 Å² and 80 atoms; the film is strained by −1.1% and −4.3% in the plane and +3.9% along its normal", "values": {"electron_barrier_eV": 2.29, "hole_barrier_eV": 3.02, "work_of_separation_J_per_m2": 1.05, "shortest_distance_across_A": 1.92, "interface_dipole_eV": 2.52}, "standard_errors": {}, "definitions": {"electron_barrier_eV": "The substrate's conduction edge less the Fermi level.", "hole_barrier_eV": "The Fermi level less the substrate's valence edge.", "work_of_separation_J_per_m2": "The energy to part the interface into two relaxed slabs, with the film still strained.", "shortest_distance_across_A": "The shortest distance between an atom of the substrate and one of the film.", "interface_dipole_eV": "How far joining raises the film's levels against the substrate's, from where a common vacuum level puts them."}, "search": ["the learned potential PET-MAD, with D3's dispersion, relaxed 32 placings, and has a work of separation of 1.15 J/m² for this one", "CaO ends, before relaxing and in one cell of its face, in CaO, CaO at 2.4 Å", "NiGe ends, before relaxing and in one cell of its face, in Ge, Ni at 0.6 Å, Ni at 1.3 Å, Ge at 1.9 Å"], "other_endings": [], "bonding": "shortest distance across 1.92 Å (Ge–O, the film's atom first); contacts within 1.17 times their covalent radii and 0.7 Å of both atoms' shortest: Ge–O 2.9 per nm² at 1.92 Å, Ni–Ca 8.7 per nm² at 3.07–3.46 Å, Ge–Ca 5.8 per nm² at 3.15 Å", "structure": {"cell_A": [[3.389, 0.0, 0.0], [0.0, 10.168, 0.0], [0.0, 0.0, 43.2]], "symbols": "Ca O Ca O Ca O Ca O Ca O Ca O Ca O Ca O Ca O Ca O Ca O Ca O Ca O Ca O Ca O Ca O Ca O Ca O Ca O Ca O Ca O Ca O Ca O Ca O Ge Ni Ni Ge Ge Ni Ni Ge Ge Ni Ni Ge Ge Ni Ni Ge Ge Ni Ni Ge Ge Ni Ni Ge Ge Ni Ni Ge Ge Ni Ni Ge", "substrate_atoms": 48, "positions_from_the_learned_potential_A": [[1.7, 1.69, 6.66], [3.39, 10.16, 6.69], [0.0, 10.17, 9.02], [1.69, 1.69, 9.03], [1.69, 1.69, 11.41], [0.0, -0.0, 11.41], [0.0, -0.0, 13.81], [1.69, 1.69, 13.81], [1.69, 1.69, 16.21], [0.0, -0.0, 16.21], [0.0, -0.0, 18.6], [1.69, 1.69, 18.6], [1.69, 1.69, 20.95], [3.39, 10.13, 21.03], [0.0, 0.19, 23.46], [1.7, 1.7, 23.19], [1.7, 5.08, 6.66], [3.39, 3.39, 6.69], [0.0, 3.39, 9.02], [1.69, 5.08, 9.03], [1.69, 5.08, 11.41], [0.0, 3.39, 11.41], [0.0, 3.39, 13.81], [1.69, 5.08, 13.81], [1.69, 5.08, 16.21], [0.0, 3.39, 16.21], [0.0, 3.39, 18.6], [1.69, 5.08, 18.6], [1.69, 5.08, 20.97], [3.39, 3.4, 20.95], [3.39, 3.37, 23.31], [1.7, 5.06, 23.25], [1.7, 8.47, 6.66], [3.39, 6.78, 6.69], [0.0, 6.78, 9.02], [1.69, 8.47, 9.03], [1.69, 8.47, 11.41], [0.0, 6.78, 11.41], [0.0, 6.78, 13.81], [1.69, 8.47, 13.81], [1.69, 8.47, 16.21], [0.0, 6.78, 16.21], [0.0, 6.78, 18.6], [1.69, 8.47, 18.6], [1.69, 8.48, 21.04], [0.0, 6.81, 21.06], [3.39, 6.61, 23.48], [1.7, 8.52, 23.54], [0.0, 0.58, 36.54], [1.7, 2.03, 35.88], [1.7, 9.69, 35.36], [0.0, 8.19, 34.7], [1.7, 1.09, 33.67], [3.39, 9.75, 32.96], [3.39, 7.22, 32.4], [1.69, 8.73, 31.65], [3.39, 0.56, 30.7], [1.69, 2.05, 29.94], [1.69, 9.71, 29.41], [3.39, 8.29, 28.59], [1.69, 0.97, 27.57], [0.0, 9.74, 26.64], [3.39, 7.24, 26.46], [1.7, 8.51, 25.46], [0.0, 5.66, 36.54], [1.7, 7.11, 35.88], [1.7, 4.6, 35.36], [0.0, 3.11, 34.7], [1.7, 6.17, 33.67], [3.39, 4.66, 32.96], [3.39, 2.13, 32.4], [1.69, 3.65, 31.65], [3.39, 5.67, 30.68], [1.7, 7.19, 29.92], [1.69, 4.62, 29.4], [3.39, 3.08, 28.69], [1.69, 6.2, 27.67], [3.39, 4.7, 27.05], [3.39, 2.16, 26.46], [1.69, 3.64, 25.94]], "relaxed_positions_A": [[1.7, 1.69, 6.66], [3.39, 10.16, 6.69], [0.0, 10.17, 9.02], [1.69, 1.69, 9.03], [1.69, 1.69, 11.41], [0.0, 0.0, 11.41], [0.0, 0.0, 13.81], [1.69, 1.69, 13.81], [1.69, 1.69, 16.21], [0.0, 0.0, 16.21], [0.0, 0.0, 18.6], [1.69, 1.69, 18.6], [1.69, 1.69, 20.95], [3.39, 10.14, 21.03], [0.0, 0.18, 23.46], [1.69, 1.7, 23.19], [1.7, 5.08, 6.66], [3.39, 3.39, 6.69], [0.0, 3.39, 9.02], [1.69, 5.08, 9.03], [1.69, 5.08, 11.41], [0.0, 3.39, 11.41], [0.0, 3.39, 13.81], [1.69, 5.08, 13.81], [1.69, 5.08, 16.21], [0.0, 3.39, 16.21], [0.0, 3.39, 18.6], [1.69, 5.08, 18.6], [1.69, 5.09, 20.96], [3.39, 3.4, 20.95], [3.39, 3.38, 23.31], [1.69, 5.08, 23.23], [1.7, 8.47, 6.66], [3.39, 6.78, 6.69], [0.0, 6.78, 9.02], [1.69, 8.47, 9.03], [1.69, 8.47, 11.41], [0.0, 6.78, 11.41], [0.0, 6.78, 13.81], [1.69, 8.47, 13.81], [1.69, 8.47, 16.21], [0.0, 6.78, 16.21], [0.0, 6.78, 18.6], [1.69, 8.47, 18.6], [1.69, 8.48, 21.03], [-0.0, 6.82, 21.05], [3.39, 6.61, 23.46], [1.69, 8.53, 23.55], [0.0, 0.58, 36.6], [1.7, 2.03, 35.94], [1.7, 9.69, 35.42], [0.0, 8.2, 34.76], [1.7, 1.09, 33.73], [3.39, 9.75, 33.01], [3.39, 7.22, 32.45], [1.69, 8.74, 31.7], [3.39, 0.54, 30.76], [1.69, 2.05, 30.04], [1.69, 9.71, 29.46], [3.39, 8.28, 28.62], [1.69, 0.94, 27.59], [-0.0, 9.7, 26.63], [3.39, 7.2, 26.48], [1.69, 8.49, 25.47], [0.0, 5.67, 36.6], [1.7, 7.12, 35.94], [1.7, 4.61, 35.42], [0.0, 3.11, 34.76], [1.7, 6.18, 33.73], [3.39, 4.67, 33.01], [3.39, 2.14, 32.45], [1.69, 3.65, 31.7], [3.39, 5.66, 30.73], [1.69, 7.19, 30.0], [1.69, 4.62, 29.42], [3.39, 3.03, 28.76], [1.69, 6.22, 27.73], [3.39, 4.67, 27.16], [3.39, 2.16, 26.55], [1.69, 3.69, 25.95]], "largest_force_eV_per_A": 0.026}, "run_times": ["structure search with the learned potential PET-MAD and D3 (80 atoms): 136 s on 16 vCPUs (AMD EPYC).", "r²SCAN+rVV10 potentials and edges of a bulk crystal in our DFT code (2 atoms): 4 s on 16 vCPUs (AMD EPYC).", "HSE06 band edges of a bulk crystal in our DFT code (2 atoms): 9 s on 16 vCPUs (AMD EPYC).", "r²SCAN+rVV10 relaxation of a slab in our DFT code, 3 runs (32 to 80 atoms): 70 to 211 s each on 16 vCPUs (AMD EPYC, Intel Xeon).", "r²SCAN+rVV10 single point of a slab in our DFT code, 3 runs (32 to 80 atoms): 33 to 185 s each on 16 vCPUs (AMD EPYC)."]}